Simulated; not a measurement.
{"subject": "Segregation of Cl to the Σ5 (310)[001] symmetric tilt boundary of W (bcc)", "series": ["Guests at the Σ5 (310)[001] symmetric tilt boundary of W (bcc), in which the guest changes", "Cl at the grain boundaries of W (bcc), in which the boundary changes", "Cl at the Σ5 (310)[001] symmetric tilt boundary of bcc metals, in which the host changes"], "method": "Plane-wave PAW r²SCAN, at a cutoff of 360 eV, with no spin–orbit coupling, zero-point energy or entropy. The periodic cell has 130 sites and one guest for every 0.79 nm² of the boundary, 9.4 Å from its images. Its size is fixed, and its second boundary, whose atoms are held, is 13.3 Å away. The learned potential PET-MAD proposed forms at the boundary from 56 starts. r²SCAN relaxed 7 of those forms, mostly the likeliest to be lowest. The perfect crystal, in a cell of 128 sites, was searched likewise. The starts had the guest both on sites and in holes, and an atom that it replaces goes to the perfect crystal. A guest beside a vacancy wasn't tried, and a large one may lie lower there. Relaxations ran to 0.015 eV/Å, looser than the program's default, on 5 k-points with a Gaussian smearing of 0.25 eV. Each energy is a single point on 26 k-points, at a smearing of 0.15 eV, with a search for lower electronic states, extrapolated to no smearing. In those the program solves a few k-points and interpolates to the rest, which isn't its default, and the search's trials take a coarser mesh. The other cells' meshes are about as dense. The other methods are such single points on r²SCAN's lowest structures, scaled to their own volume of W: PBEsol (390 eV, lengths × 0.9952) and RPBE (390 eV, lengths × 1.0091). Neighbours are an element's atoms up to 1.25 times as far as its nearest. A segregation energy is a form's energy less that of the guest's lowest form in the perfect crystal, so a negative one means that the boundary binds it. Whether the guest would dissolve or precipitate isn't tested.", "known_errors": "In our tests on 14 cases in metals, twice the area moved the lowest segregation energy by 0.04 eV on average (6% of the mean size, and at most 0.20 eV), and the change in the work of separation by 0.05 eV on average (5% of the mean size, and at most 0.39 eV). Harder searches on other potentials found a form over 0.05 eV lower, in the bulk or at the boundary, in none of 40 random cases, and on the faces in 1 of 40.", "lab_check": "This sort missed its lab check, of segregation energies in metals. Differences between guests' enthalpies in one metal were off by 0.43 eV, or 139% of their measured size. The median of three of our higher-energy boundaries stood for a polycrystal. Ours is the lowest site's energy at 0 K, while a measurement is made hot, and averages over many sites.", "clean_boundary": {"method": "r²SCAN", "crystal": "bcc", "sigma": 5, "disorientation_deg": 36.87, "energy_J_m2": 2.387, "excess_volume_A": 0.31, "work_of_separation_J_m2": 5.77, "roomiest_hole_radius_A": 2.23, "roomiest_hole_radius_in_the_bulk_A": 1.77, "repeat_in_coincidence_cells": 1, "found_by": "A search of 2,115 trials on interatomic potentials, ranked by the learned PET-MAD, varied the grains' slide, the boundary's number of atoms and its repeat, at the crystal's composition. r²SCAN relaxed the lowest candidates, and this is the lowest of those that ended soundly, or the simplest that ties with it."}, "in_the_perfect_crystal": [{"form": "in place of W", "r²SCAN": {"site_without_the_guest": {"neighbours": "14 W at a mean 2.92 Å", "Voronoi_volume_A3": 15.9}, "guest_off_that_site_A": 0.56, "guest_to_neighbours_A": {"W": [2.47, 2.47, 2.47, 2.47, 2.69]}, "guest_Voronoi_volume_A3": 15.8, "largest_move_of_the_host_A": 0.08, "guest_Bader_charge_e": -0.8}}], "at_the_boundary": [{"form": "in place of W, 0.9 Å from the plane", "such_places_per_nm2": 12.6, "r²SCAN": {"site_without_the_guest": {"neighbours": "11 W at a mean 2.89 Å", "Voronoi_volume_A3": 16.9}, "guest_off_that_site_A": 0.95, "guest_to_neighbours_A": {"W": [2.35, 2.36, 2.38, 2.39]}, "guest_Voronoi_volume_A3": 17.4, "largest_move_of_the_host_A": 0.16, "guest_Bader_charge_e": -0.8, "segregation_energy_eV": -2.34}}, {"form": "interstitial, on the plane", "such_places_per_nm2": 6.3, "r²SCAN": {"nearest_site_of_the_clean_cell_A": 2.11, "guest_to_neighbours_A": {"W": [2.38, 2.39, 2.39, 2.39, 2.43, 2.43, 2.87, 2.87]}, "guest_Voronoi_volume_A3": 13.2, "largest_move_of_the_host_A": 0.35, "guest_Bader_charge_e": -1.07, "segregation_energy_eV": -1.92}}, {"form": "in place of W, on the plane (the roomiest site)", "such_places_per_nm2": 6.3, "r²SCAN": {"site_without_the_guest": {"neighbours": "14 W at a mean 3.03 Å", "Voronoi_volume_A3": 18.0}, "guest_off_that_site_A": 0.81, "guest_to_neighbours_A": {"W": [2.37, 2.47, 2.51, 2.63, 2.91]}, "guest_Voronoi_volume_A3": 17.9, "largest_move_of_the_host_A": 0.14, "guest_Bader_charge_e": -0.77, "segregation_energy_eV": -1.82}}, {"form": "in place of W, 1.5 Å from the plane", "such_places_per_nm2": 12.6, "r²SCAN": {"site_without_the_guest": {"neighbours": "13 W at a mean 2.92 Å", "Voronoi_volume_A3": 16.5}, "guest_off_that_site_A": 0.79, "guest_to_neighbours_A": {"W": [2.39, 2.42, 2.46, 2.66, 2.86]}, "guest_Voronoi_volume_A3": 16.9, "largest_move_of_the_host_A": 0.19, "guest_Bader_charge_e": -0.8, "segregation_energy_eV": -1.64}}, {"form": "interstitial, on the plane", "such_places_per_nm2": 6.3, "r²SCAN": {"nearest_site_of_the_clean_cell_A": 1.58, "guest_to_neighbours_A": {"W": [2.31, 2.31, 2.41, 2.41, 2.55, 2.55]}, "guest_Voronoi_volume_A3": 14.8, "largest_move_of_the_host_A": 0.79, "guest_Bader_charge_e": -0.95, "segregation_energy_eV": -1.39}}, {"form": "interstitial, 1.0 Å from the plane", "such_places_per_nm2": 12.6, "r²SCAN": {"nearest_site_of_the_clean_cell_A": 1.38, "guest_to_neighbours_A": {"W": [2.34, 2.4, 2.42, 2.49, 2.52, 2.53, 2.84]}, "guest_Voronoi_volume_A3": 14.4, "largest_move_of_the_host_A": 1.14, "guest_Bader_charge_e": -0.98, "segregation_energy_eV": -1.36}}, {"form": "in place of W, 3.2 Å from the plane (the tightest site)", "such_places_per_nm2": 12.6, "r²SCAN": {"site_without_the_guest": {"neighbours": "13 W at a mean 2.90 Å", "Voronoi_volume_A3": 15.9}, "guest_off_that_site_A": 0.55, "guest_to_neighbours_A": {"W": [2.35, 2.39, 2.43, 2.6, 2.93]}, "guest_Voronoi_volume_A3": 15.8, "largest_move_of_the_host_A": 0.12, "guest_Bader_charge_e": -0.8, "segregation_energy_eV": -0.61}}], "lowest_form": {"segregation_energy_eV": {"r²SCAN": -2.34, "PBEsol": -2.04, "RPBE": -2.06}, "agreement": "The methods agree on the sign. In r²SCAN, PBEsol and RPBE the boundary binds the guest. They span 0.30 eV, or 13% of the largest."}, "cohesion": {"method": "The cell is parted at the weakest cut that was found for the clean boundary (others may be as weak) by 13 Å of vacuum, with a dipole correction, and relaxed. The change in the work of separation is the guest's energy on the faces less that in its lowest form at the boundary (Rice and Wang's measure), so a positive one strengthens it and a negative one embrittles it. This is ideal brittle parting, with no plasticity, and it matters only as far as the guest gathers there. r²SCAN relaxed 5 of the potential's forms on the faces.", "lab_check": "This sort passed its lab check, of the sign of a guest's effect on cohesion in metals. Most of those measurements are loose, and the size of the change is unchecked.", "with_the_guest_in_its_lowest_form_on_or_just_under_either_face": {"form": "added, 2.0 Å beyond the outermost plane of a face", "r²SCAN": {"guest_to_neighbours_A": {"W": [2.5, 2.5]}, "largest_move_of_the_host_A": 0.11, "guest_Bader_charge_e": -0.65, "change_in_work_function_eV": 0.22, "segregation_energy_eV": -7.91}, "change_in_work_of_separation_eV_per_guest": {"r²SCAN": -5.57, "PBEsol": -5.02, "RPBE": -5.39}, "at_this_coverage": {"r²SCAN": {"J_m2": -1.12, "percent_of_the_clean_work": -19.5}}, "agreement": "The methods agree on the sign. In r²SCAN, PBEsol and RPBE it lowers the work of separation of the boundary. They span 0.55 eV, or 10% of the largest."}, "with_the_guest_left_where_that_cut_finds_it": {"form": "2.4 Å beyond the outermost plane of a face, with one W site left empty on the other face", "r²SCAN": {"site_without_the_guest": {"neighbours": "8 W at a mean 2.87 Å"}, "guest_to_neighbours_A": {"W": [2.29]}, "largest_move_of_the_host_A": 0.16, "guest_Bader_charge_e": -0.61, "change_in_work_function_eV": 0.42, "segregation_energy_eV": -7.52}, "change_in_work_of_separation_eV_per_guest": {"r²SCAN": -5.18, "PBEsol": -4.55, "RPBE": -5.14}, "at_this_coverage": {"r²SCAN": {"J_m2": -1.05, "percent_of_the_clean_work": -18.1}}, "agreement": "The methods agree on the sign. In r²SCAN, PBEsol and RPBE it lowers the work of this parting, which isn't the easiest. They span 0.63 eV, or 12% of the largest."}}, "structure": {"about": "The lowest form at the boundary, relaxed in r²SCAN, in Å, from the guest outwards. The boundary is normal to z.", "cell": [[7.922, 5.011, 0.0], [-7.922, 5.011, 0.0], [0.0, 0.0, 26.677]], "atoms": "Cl 0.00 0.00 0.00; W -0.38 0.89 2.14; W -1.55 -1.16 -1.35; W 1.67 -1.12 -1.28; W -0.19 -2.17 0.98; W -3.08 0.89 -0.38; W -1.49 1.87 -2.28; W 0.10 -0.12 -3.31; W 1.40 2.87 0.94; W 1.66 1.86 -2.24; W 3.35 0.87 -0.32; W 1.20 -1.16 3.09; W -1.79 2.94 0.93; W 2.71 0.88 2.17; W 2.99 -2.11 0.91; W -1.99 -1.13 3.04; W 0.10 -3.14 -2.27; W -3.32 -2.09 0.89; W 0.07 3.83 -1.22; W -3.65 0.85 2.12; W -3.08 -0.15 -3.30; W 3.26 -0.15 -3.28; W 1.15 1.88 4.08; W 1.11 -4.17 2.14; W -2.00 1.88 4.05; W -0.42 3.87 3.06; W -4.68 -1.16 -1.25; W -1.49 -2.15 -4.29; W 1.68 -2.15 -4.28; W -0.43 -0.14 5.08; W 4.84 -1.15 -1.26; W 0.10 2.86 -4.26; W -0.42 -3.14 4.07; W 4.33 -1.15 3.05; W -4.67 1.88 -2.28; W -1.48 0.86 -5.28; W 1.69 0.86 -5.28; W 4.83 1.86 -2.28; W 2.74 -0.14 5.09; W 2.75 -3.14 4.07; W -3.06 2.86 -4.26; W 3.25 2.86 -4.26; W -5.18 -1.15 3.03; W -3.60 -0.14 5.08; W 4.33 1.89 4.07; W -6.19 0.86 -0.35; W 5.85 0.86 2.14; W 0.11 -1.14 -6.28; W 6.47 0.87 -0.35; W 1.15 -2.15 6.07; W 0.10 -4.15 -5.27; W -0.44 2.87 6.07; W -2.02 -2.14 6.06; W -6.25 -0.15 -3.28; W -4.65 0.86 -5.27; W -3.06 -1.14 -6.29; W 3.28 -1.14 -6.28; W 1.14 0.87 7.07; W 4.86 0.86 -5.27; W 6.44 -0.15 -3.28; W 2.74 2.87 6.07; W -2.03 0.87 7.06; W 0.11 1.87 -7.28; W -1.47 3.87 -6.28; W 1.69 3.87 -6.28; W 4.32 -2.14 6.07; W 5.91 -0.14 5.08; W -1.47 -3.15 -7.28; W 1.70 -3.15 -7.28; W -3.06 1.87 -7.28; W -0.44 -1.14 8.08; W 3.28 1.87 -7.27; W -0.44 -4.14 7.07; W 4.31 0.87 7.07; W -1.46 -0.13 -8.27; W 1.71 -0.13 -8.27; W -6.77 -0.15 5.08; W 2.73 -1.14 8.08; W -5.19 0.87 7.06; W -3.61 -1.14 8.08; W 1.14 3.87 8.08; W -0.45 1.87 9.07; W -4.63 -0.13 -8.27; W 0.13 -2.15 -9.28; W 4.87 -0.13 -8.27; W 0.12 4.88 -8.26; W 2.72 1.87 9.07; W 1.14 -3.14 9.07; W -2.03 -3.14 9.07; W -1.46 2.86 -9.28; W 1.71 2.86 -9.28; W -3.62 1.87 9.07; W -3.04 -2.15 -9.28; W 5.89 -1.14 8.08; W 3.30 -2.15 -9.28; W 1.13 -0.13 10.06; W -2.04 -0.13 10.06; W 0.12 0.87 -10.29; W -3.05 0.87 -10.29; W 3.29 0.87 -10.29; W 4.30 -0.13 10.06; W -0.46 -2.15 11.07; W -5.21 -0.13 10.06; W -1.38 -1.13 -11.21; W 1.79 -1.13 -11.21; W 1.12 2.86 11.07; W 2.71 -2.15 11.08; W -2.05 2.86 11.07; W -3.63 -2.15 11.07; W 0.21 3.88 -11.21; W -6.21 0.87 -10.30; W -0.46 0.87 12.09; W -4.55 -1.13 -11.21; W 6.46 0.87 -10.29; W 4.96 -1.13 -11.21; W 2.71 0.87 12.09; W 7.46 -0.13 10.06; W -3.63 0.87 12.09; W 1.42 1.83 -12.44; W -1.75 1.83 -12.44; W 1.12 -4.14 12.09; W -0.17 -3.18 -12.44; W 1.04 -1.13 13.01; W -2.12 -1.13 13.01; W 4.59 1.83 -12.44; W 5.88 0.87 12.09; W -4.92 1.83 -12.44; W -0.54 3.88 13.01; W 4.21 -1.13 13.01; W -5.29 -1.13 13.01"}, "run_times": ["relaxations with the learned potential PET-MAD, which propose the guest's sites, 3 runs (128 to 130 atoms): 73 to 253 s each on 16 vCPUs (AMD EPYC).", "r²SCAN relaxation, 21 runs (128 to 131 atoms): 110 to 2,498 s each on 8 vCPUs (AMD EPYC, Intel Xeon).", "r²SCAN single point, with a search for lower electronic states, in the DFT code, 10 runs (128 to 131 atoms): 365 to 993 s each on 16 vCPUs (AMD EPYC, Intel Xeon).", "PBEsol stresses of the perfect crystal, for its lattice, in the DFT code (1 atoms): 4 s on 16 vCPUs (AMD EPYC).", "PBEsol single point, with a search for lower electronic states, in the DFT code, 2 runs (128 atoms): 164 to 244 s each on 16 vCPUs (Intel Xeon).", "RPBE stresses of the perfect crystal, for its lattice, in the DFT code (1 atoms): 5 s on 16 vCPUs (AMD EPYC).", "RPBE single point, with a search for lower electronic states, in the DFT code, 2 runs (128 atoms): 200 to 275 s each on 16 vCPUs (Intel Xeon).", "PBEsol single point, with a search for lower electronic states, in the DFT code, 5 runs (130 to 131 atoms): 21 to 31 s each on one H100.", "RPBE single point, with a search for lower electronic states, in the DFT code, 5 runs (130 to 131 atoms): 22 to 41 s each on one H100.", "r²SCAN single point, with a search for lower electronic states, in the DFT code, 3 runs (130 to 131 atoms): 52 to 75 s each on one H100."]}